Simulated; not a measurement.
{"subject": "a clean grain boundary", "material": "Si (diamond)", "boundary": "Σ37 (610)[001] symmetric tilt boundary", "method": "Plane-wave PAW DFT in our DFT code, at 0 K, without vibrations or spin–orbit coupling. The cell is a periodic bicrystal of 136 atoms, with two equivalent boundaries about 15 Å apart. r²SCAN relaxed its atoms (to 0.01 eV/Å, from a shaken start in place of the program's test for saddles) and its third vector, with the other two held at r²SCAN's bulk lattice. The boundary's energy is the bicrystal's excess over the perfect crystal, on the same k-points in the plane. The work of separation is the energy to part one boundary into two faces in the same repeat, so it has no plastic work and no larger reconstruction. The faces are as the cut leaves them, and may keep part of the boundary. r²SCAN relaxed the faces on a coarser mesh, and their energy is on the bicrystal's. The values in HSE06 and PBEsol are single points on r²SCAN's structures, scaled evenly to each method's own bulk volume. The bicrystal's mesh has 5 k-points (3 in HSE06), a Gaussian smearing of 0.01 eV is extrapolated to none, and the smooth cutoff's middle is 450 eV in r²SCAN, 300 eV in HSE06 and 450 eV in PBEsol. The search for lower electronic states was on for these energies.", "search": "Potentials only proposed the structures. 2,281 trials, many with annealing, varied the grains' slide and the boundary's number of atoms, in one coincidence cell alone. Most ran on Tersoff's and Kumagai's potentials for silicon, scaled to this lattice, and the learned potential PET-MAD ranked the best. The first two searches, which were independent, ended on the same energy. r²SCAN relaxed 3 candidates, and this is the lowest that ended soundly, or the simplest within 0.003 J/m² plus 0.7% of it. The cut is the weakest that the potential found among 99 flat and wavy ones, with the two weakest compared in r²SCAN.", "lab_check": "Our energies of semiconductors' boundaries have no lab check, as we found no usable measurement in Si or Ge.", "our_tests": "These are of samples from all our crystals. Of 62 boundaries searched again, about three times as long and from other seeds, 4 fell by 3 to 5% in energy and no other by over 1%. In 30, grains 1.7 times as thick changed the energy by 1.3% on average (at most 6.5%), and the excess volume by 0.03 Å (10% of its mean). Relaxing 13 again, with no symmetry and the program's own tolerances and test for saddles, left 12 within 0.5%, while one grain of the other transformed. On six, VASP's r²SCAN was within 3% of our DFT code's in the work of separation, and in the energy within 4%, or 0.003 J/m² for a twin of 0.02.", "doubts": ["Its work of separation is an upper bound, as a larger repeat or a further search may find a weaker cut."], "geometry": {"relation": "The upper grain is the lower one turned by 180° about the boundary's normal.", "disorientation_deg": 18.9, "lower_grain's_directions": {"x": "[001]", "y": "[1-60]"}, "r²SCAN_lattice_constants_A": [5.444, 5.444, 5.444], "in_series": ["symmetric tilt about [001], at 18.9° (the tilt angle, which is 0° on (100))"]}, "boundary_energy_J_m2": {"r²SCAN": 0.746, "HSE06": 0.737, "PBEsol": 0.628}, "work_of_separation_J_m2": {"r²SCAN": 2.38, "HSE06": 2.39, "PBEsol": 2.3}, "agreement": "The methods agree on the sign of the boundary's energy, and span 16% of r²SCAN's value. The methods agree on the sign of the work of separation, and span 4% of r²SCAN's value.", "r²SCAN_plain_faces": {"about": "r²SCAN relaxed the perfect crystal's slab, 14 Å thick or more and in its smallest repeat, at the flat cut on this plane that the potential found weakest. Where the grains' planes differ, it's the mean of their two slabs. The work to those faces is the work of that cleaving less the boundary's energy.", "work_of_cleaving_the_perfect_crystal_J_m2": 3.16, "work_of_separation_to_those_faces_J_m2": 2.41}, "r²SCAN_form": {"about": "A bond joins atoms within 2.95 Å. An atom is disturbed if its nearest shells, of twelve or more atoms, lie, as a root mean square, over a tenth of the shortest bond from their places in either grain. A hole's radius is the distance from its middle to the nearest nucleus. Counts are for one boundary.", "excess_volume_A3_per_A2": 0.26, "repeat_in_coincidence_cells": 1, "repeat's_area_A2": 90.1, "the_boundary's_plane_is": "no mirror or glide plane", "disturbed_atoms_per_nm2": 41.0, "net_bonds_missing_per_nm2": 0.0, "bonds_cut_in_separation_per_nm2": 8.9, "shortest_distances_A": {"bicrystal": {"Si–Si": 2.3}, "bulk": {"Si–Si": 2.36}}, "roomiest_hole's_radius_A": {"bicrystal": 2.78, "bulk": 2.36}}, "r²SCAN_sites": {"about": "The 12 most disturbed of the boundary's unlike sites, and then the bulk's.", "columns": ["element", "height_over_the_boundary_A", "in_each_repeat", "bonds", "shortest_bond_A", "mean_bond_A", "voronoi_volume_A3"], "rows": [["Si", -0.64, 1, 4, 2.39, 2.44, 22.7], ["Si", 0.85, 1, 4, 2.37, 2.4, 21.3], ["Si", -1.34, 1, 4, 2.33, 2.38, 20.9], ["Si", 0.79, 1, 4, 2.33, 2.39, 21.2], ["Si", 0.82, 1, 4, 2.43, 2.45, 23.5], ["Si", 0.8, 1, 4, 2.31, 2.36, 20.3], ["Si", -1.13, 1, 4, 2.31, 2.39, 20.3], ["Si", -0.36, 1, 4, 2.35, 2.42, 21.9], ["Si", 0.43, 1, 4, 2.32, 2.39, 20.0], ["Si", -1.29, 1, 4, 2.32, 2.35, 20.6], ["Si", -1.23, 1, 4, 2.37, 2.4, 22.5], ["Si", -1.34, 1, 4, 2.41, 2.43, 23.6], ["Si", "bulk", null, 4, 2.36, 2.36, 20.2]]}, "band_edges_eV": {"about": "The bicrystal's levels are of its sampled k-points alone, which can miss their extremes by tenths of an eV, and a level within about 0.05 eV of an edge can't be told from it. The grains' edges are the perfect crystal's, aligned by the potentials at the atoms in their middles, and where the grains differ, the edge nearer to midgap is taken, and their offset alone narrows the cell's gap. A level beyond its edge, or a gap wider than the crystal's, comes from that sampling or the thin grains, and means only that no level was found in the gap there.", "r²SCAN": {"gap": 1.14, "the_perfect_crystal's_gap": 0.8, "highest_filled_level_over_the_valence_edge": -0.23, "lowest_empty_level_over_the_conduction_edge": 0.11}, "HSE06": {"gap": 1.51, "the_perfect_crystal's_gap": 1.14, "highest_filled_level_over_the_valence_edge": -0.23, "lowest_empty_level_over_the_conduction_edge": 0.14}, "PBEsol": {"gap": 0.89, "the_perfect_crystal's_gap": 0.5, "highest_filled_level_over_the_valence_edge": -0.24, "lowest_empty_level_over_the_conduction_edge": 0.15}}, "r²SCAN_other_forms": [{"repeat_in_coincidence_cells": 1, "boundary_energy_J_m2": 0.76, "excess_volume_A3_per_A2": 0.1}, {"repeat_in_coincidence_cells": 1, "boundary_energy_J_m2": 0.8, "excess_volume_A3_per_A2": 0.2}], "r²SCAN_structure": {"about": "The relaxed bicrystal, in Cartesian Å. One boundary lies at z = 15.47, and the other at about 0.", "cell": [[5.444, 0.0, 0.0], [2.722, 16.558, 0.0], [0.0, 0.0, 30.942]], "atoms": ["Si 2.88 15.21 0.43", "Si 6.42 11.76 0.79", "Si 1.58 4.77 0.80", "Si 2.71 10.01 0.82", "Si 5.31 3.06 0.85", "Si 4.70 16.44 1.35", "Si 5.83 6.71 1.42", "Si 7.31 13.68 1.88", "Si 3.41 4.02 2.04", "Si 4.55 11.02 2.06", "Si 1.79 8.40 2.38", "Si 0.70 1.51 2.43", "Si 5.92 15.23 2.96", "Si 4.58 5.72 3.12", "Si 3.32 12.61 3.33", "Si 2.05 2.96 3.65", "Si 5.88 9.88 3.65", "Si 4.66 0.30 3.91", "Si 3.16 7.31 4.08", "Si 4.61 14.15 4.54", "Si 6.04 4.57 4.62", "Si 7.31 11.44 4.80", "Si 3.35 1.81 5.18", "Si 4.57 8.80 5.27", "Si 3.23 15.74 5.54", "Si 1.89 6.18 5.72", "Si 6.00 12.99 6.03", "Si 4.70 3.44 6.21", "Si 3.21 10.35 6.41", "Si 1.91 0.70 6.67", "Si 5.95 7.71 6.85", "Si 7.34 14.61 7.12", "Si 3.31 5.04 7.25", "Si 4.60 11.87 7.56", "Si 0.59 2.30 7.77", "Si 1.88 9.23 8.02", "Si 5.94 16.14 8.25", "Si 4.63 6.61 8.43", "Si 3.27 13.48 8.66", "Si 1.96 3.90 8.80", "Si 5.94 10.76 9.16", "Si 4.60 1.17 9.30", "Si 3.26 8.13 9.62", "Si 4.62 15.01 9.84", "Si 6.06 5.47 9.90", "Si 7.30 12.38 10.19", "Si 3.31 2.82 10.38", "Si 4.63 9.66 10.81", "Si 3.16 16.54 10.87", "Si 1.95 6.92 11.19", "Si 5.99 13.91 11.44", "Si 4.73 4.44 11.47", "Si 1.82 1.61 11.75", "Si 3.19 11.31 11.77", "Si 6.02 8.41 12.36", "Si 7.32 15.49 12.61", "Si 3.39 5.89 12.80", "Si 0.64 3.23 12.93", "Si 4.56 12.84 12.98", "Si 1.88 10.09 13.29", "Si 3.14 0.65 13.36", "Si 2.46 4.17 14.13", "Si 4.65 7.47 14.13", "Si 4.25 2.51 14.18", "Si 3.40 14.52 14.24", "Si 5.49 11.16 14.34", "Si 3.61 9.54 14.83", "Si 4.47 16.47 15.12", "Si 5.29 1.35 15.90", "Si 1.75 4.80 16.26", "Si 6.59 11.79 16.27", "Si 5.45 6.55 16.29", "Si 2.86 13.50 16.32", "Si 3.47 0.12 16.82", "Si 2.34 9.85 16.89", "Si 0.86 2.87 17.35", "Si 4.76 12.54 17.52", "Si 3.62 5.53 17.53", "Si 6.38 8.16 17.85", "Si 7.46 15.05 17.90", "Si 2.24 1.33 18.43", "Si 3.58 10.84 18.60", "Si 4.84 3.95 18.81", "Si 6.11 13.60 19.12", "Si 2.29 6.68 19.12", "Si 3.51 16.25 19.38", "Si 5.00 9.25 19.55", "Si 3.56 2.41 20.01", "Si 2.13 11.98 20.10", "Si 0.86 5.12 20.27", "Si 4.82 14.75 20.65", "Si 3.60 7.76 20.74", "Si 4.94 0.82 21.01", "Si 6.27 10.38 21.19", "Si 2.16 3.56 21.50", "Si 3.47 13.12 21.68", "Si 4.95 6.21 21.88", "Si 6.26 15.86 22.14", "Si 2.21 8.85 22.32", "Si 0.83 1.95 22.59", "Si 4.86 11.51 22.72", "Si 3.57 4.69 23.03", "Si 7.58 14.26 23.24", "Si 6.28 7.32 23.50", "Si 2.22 0.42 23.72", "Si 3.53 9.95 23.90", "Si 4.90 3.08 24.13", "Si 6.20 12.66 24.27", "Si 2.23 5.79 24.64", "Si 3.56 15.39 24.77", "Si 4.91 8.43 25.09", "Si 3.55 1.55 25.32", "Si 2.10 11.08 25.37", "Si 0.87 4.17 25.66", "Si 4.85 13.74 25.86", "Si 3.54 6.90 26.28", "Si 5.00 0.02 26.34", "Si 6.22 9.63 26.66", "Si 2.17 2.65 26.91", "Si 3.44 12.12 26.95", "Si 6.35 14.94 27.22", "Si 4.98 5.24 27.24", "Si 2.15 8.15 27.83", "Si 0.85 1.06 28.08", "Si 4.78 10.67 28.27", "Si 7.53 13.33 28.40", "Si 3.61 3.72 28.45", "Si 6.29 6.46 28.76", "Si 5.03 15.91 28.83", "Si 5.71 12.39 29.60", "Si 3.52 9.08 29.60", "Si 3.91 14.05 29.65", "Si 4.76 2.04 29.72", "Si 2.67 5.40 29.81", "Si 4.55 7.02 30.30", "Si 3.70 0.08 30.59"]}, "notes_on_the_results": {"doubts": ["In r²SCAN, HSE06 and PBEsol the cleaved cell is spin-polarised."]}, "run_times": ["search for the boundary's low forms, on Tersoff's potential for silicon (in LAMMPS) and the learned potential PET-MAD: 1,380 s on 16 vCPUs (AMD EPYC).", "search for the boundary's low forms, on Kumagai's potential for silicon (in LAMMPS) and the learned potential PET-MAD: 1,168 s on 16 vCPUs (AMD EPYC).", "r²SCAN relaxation of the bulk, in our DFT code (2 atoms): 4 s on 16 vCPUs (AMD EPYC).", "r²SCAN relaxation of one form of the boundary, with single points of it and of the perfect crystal, in our DFT code, 3 runs (136 atoms): 73 to 140 s each on 16 vCPUs (AMD EPYC, Intel Xeon).", "r²SCAN single points of the bicrystal and the perfect crystal, in our DFT code, 3 runs (136 atoms): 98 to 193 s each on 16 vCPUs (AMD EPYC 9R45, Intel Xeon 6975P-C).", "search for the weakest cut, on the learned potential PET-MAD (136 atoms): 141 s on 16 vCPUs (AMD EPYC).", "r²SCAN relaxation and single point of the cleaved cell, in our DFT code, 3 runs (64 to 136 atoms): 314 to 2,298 s each on 16 vCPUs (AMD EPYC, AMD EPYC 9R45, Intel Xeon).", "HSE06 relaxation of the bulk, in our DFT code (2 atoms): 17 s on 16 vCPUs (AMD EPYC).", "HSE06 single points of the bicrystal and the perfect crystal, in our DFT code (136 atoms): 27 s on one H100.", "HSE06 single point of the cleaved cell, in our DFT code (136 atoms): 92 s on one H100.", "PBEsol relaxation of the bulk, in our DFT code (2 atoms): 4 s on 16 vCPUs (AMD EPYC).", "PBEsol single points of the bicrystal and the perfect crystal, in our DFT code (136 atoms): 241 s on 16 vCPUs (AMD EPYC 9755).", "PBEsol single point of the cleaved cell, in our DFT code (136 atoms): 268 s on 16 vCPUs (AMD EPYC 9R45).", "search for the perfect crystal's weakest flat cut, on the learned potential PET-MAD (64 atoms): 43 s on 8 vCPUs (AMD EPYC)."]}